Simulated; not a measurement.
{"material": "P4/mmm FeNi(001) on P4₃2₁2 ZnP₂(001)", "family": "metals on semiconductors and insulators", "design": {"substrate": "ZnP2", "film": "FeNi", "fit": 1}, "method": "One abrupt interface between two stoichiometric slabs in vacuum, at 0 K, with the film strained to the substrate. Indices are on the axes of each space group's standard setting. Each crystal was relaxed beforehand in r²SCAN+rVV10 in VASP. The learned potential PET-MAD ranked its faces and endings, and with D3 chose the arrangement, and but for magnetic metals and some other magnets set the film's thinning and inner displacements and each slab's far face, which DFT holds as they are. r²SCAN+rVV10 in our DFT code (PAW, 480 eV, dipole correction) relaxed up to 6 Å on each side of the interface, and the same atoms of each slab alone, for up to three pairs of endings. The values are those of the pair with the highest work of separation less the cost of its two cuts, which is the potential's less what the bare slabs gain in DFT. Band edges are those of the unstrained bulk crystals in HSE06, plus any spin–orbit shift from r²SCAN in VASP, lined up by the atoms' potentials in each slab's middle, and followed to the interface along any field there.", "check_against_measurements": {"summary": "The barriers were compared with published measurements on 249 pairs, whatever face was measured and with a pair's two barriers related by its measured gap, and were 0.45 eV off for electrons and 0.53 for holes (root mean square), with the largest misses on wide gaps. Their differences between two substrates under one metal beat predicting none, though for electrons only narrowly without the gaps of over 5 eV, but those between two metals on one substrate didn't: they were 0.44 eV off against 0.38, though 70% of those measured at 0.2 eV or more had the right sign. The works were compared with those of 62 pairs, mostly from liquid drops on ceramics or glass and then raised by 28% (the median by which the solid metals' calculated surface energies exceed their liquids' measured surface tensions), and were 0.76 J/m² too high on average, most of all on nitrides, SiC and diamond, and their differences were worse than predicting none (1.04 against 0.54 J/m²). The dipole is unchecked. Where two metals' barriers were calculated to differ by 0.65 eV or more, the measured difference was typically a third of that, so a ranking of metals is the calculation's, and may not hold in real contacts. The 25 electron barriers that were calculated at 0.6 eV or less, with 1.5 eV or more for holes, were 0.5 eV too low on average. About a fifth of the library was added after this comparison: most of its magnets, ordered alloys and semimetals, every crystal of over 24 atoms, and those with Pr, Nd or a noble gas. Eleven electron barriers with those metals, seven of them Cr's, were then 0.77 eV off, or 0.43 without Cr on BN, which was 2.2 eV too low. Three more were stopped unfinished.", "properties": {"electron barrier": {"bar": "missed, with an error in a change of substrate of 0.63 eV, against a bar of 0.40 and 1.31 for predicting no change", "least_change_taken_as_resolved": "0.65 eV"}, "hole barrier": {"bar": "missed, with an error in a change of substrate of 0.80 eV, against a bar of 0.40 and 1.71 for predicting no change", "least_change_taken_as_resolved": "0.8 eV"}}, "failed": {"a barrier's change between two metals on one substrate": "an error of 0.44 eV, against a bar of 0.40 and 0.38 for predicting no change", "work of separation": "an error in a change of 1.04 J/m², against a bar of 0.45 and 0.54 for predicting no change"}}, "known_limit": "Against measurements of liquid metals on crystals with a gap, this method's works of separation did worse than predicting no change. They are those of ideal, clean faces, and can be many times the measured ones, above all on diamond, SiC and nitrides.", "warnings": ["r²SCAN often makes a magnetic metal's moments too large, as it may FeNi's.", "Nothing tests how far the two crystals would react in time, or whether this interface could be grown. Other faces, endings or oxygen contents can give very different values."], "substrate": {"formula": "ZnP2", "space_group": "P4_32_12", "lattice_lengths_A": [5.037, 5.037, 18.366], "face": "(001)", "cells_in_the_ending": 1, "outer_planes_before_relaxing": "ZnP, P₂ at 1.4 Å, ZnP at 2.7 Å", "on_the_relaxed_bare_face": "each element's outermost atom lies at a depth of 0.0 Å for P and 0.4 Å for Zn", "hse06_gap_eV": 2.12, "r2scan_rvv10_gap_without_spin_orbit_coupling_eV": 1.59, "spin_orbit_coupling_included": true, "bare_ionisation_energy_eV": 5.39, "bare_electron_affinity_eV": 3.27}, "film": {"formula": "FeNi", "space_group": "P4/mmm", "lattice_lengths_A": [2.498, 2.498, 3.536], "face": "(001)", "cells_in_the_ending": 1, "outer_planes_before_relaxing": "Ni, Fe at 1.8 Å", "on_the_relaxed_bare_face": "each element's outermost atom lies at a depth of 0.0 Å for Ni and 1.7 Å for Fe", "note": "The lattice lengths are the unstrained crystal's, and the bare levels the strained film's.", "bare_work_function_eV": 4.53}, "fit": "4 cells of FeNi(001) on 1 of ZnP₂(001), with [010] along [100], in 25.4 Å² and 56 atoms; the film is strained by +0.8% and +0.8% in the plane and −0.9% along its normal", "values": {"electron_barrier_eV": 0.86, "hole_barrier_eV": 1.26, "work_of_separation_J_per_m2": 2.63, "shortest_distance_across_A": 2.19, "interface_dipole_eV": 0.41}, "standard_errors": {}, "definitions": {"electron_barrier_eV": "The substrate's conduction edge less the Fermi level.", "hole_barrier_eV": "The Fermi level less the substrate's valence edge.", "work_of_separation_J_per_m2": "The energy to part the interface into two relaxed slabs, with the film still strained.", "shortest_distance_across_A": "The shortest distance between an atom of the substrate and one of the film.", "interface_dipole_eV": "How far joining raises the film's levels against the substrate's, from where a common vacuum level puts them."}, "search": ["the learned potential PET-MAD, with D3's dispersion, relaxed 32 placings of 2 pairs of endings, and has a work of separation of 2.65 J/m² for this one", "ZnP₂ ends, before relaxing and in one cell of its face, in ZnP, P₂ at 1.4 Å, ZnP at 2.7 Å", "FeNi ends, before relaxing and in one cell of its face, in Ni, Fe at 1.8 Å", "the potential has no spin, and was given Cr in place of Fe", "in the search, magnetic FeNi kept its bulk's structure throughout"], "other_endings": ["in the same DFT with FeNi ending in Fe, Ni at 1.8 Å, which ranks 0.34 J/m² behind: electron barrier 0.81 eV, hole barrier 1.32 eV, dipole +0.74 eV and work of separation 2.35 J/m², with a bare work function of 4.81 eV for FeNi and Fe–P nearest across (its joined cell's furthest atom, of Zn, moved 0.44 Å)"], "bonding": "shortest distance across 2.19 Å (Ni–P, the film's atom first); contacts within 1.17 times their covalent radii and 0.7 Å of both atoms' shortest: Ni–P 15.8 per nm² at 2.19–2.29 Å, Ni–Zn 15.8 per nm² at 2.37–2.56 Å", "magnetism": ["bulk FeNi is ferromagnetic, with 2.9 µB on Fe and 0.7 µB on Ni and 3.5 µB for each formula unit, which came lowest from 10 collinear starts in VASP's r²SCAN before it was relaxed, by 135 meV for each magnetic atom; longer and non-collinear orders weren't tried, and the real crystal's may differ", "in our DFT code's spheres, which differ from VASP's, its magnetic atoms nearest the interface have 0.5 to 0.6 µB on Ni, against 0.8 µB on Ni at the bare face; inside the slab they have 0.8 µB on Ni and 2.9 to 3.0 µB on Fe", "with spins started as in the bulk, the joined cell has 56.2 µB, and its parts 58.1"], "moments_of_the_structures_atoms_bohr_magnetons": [-0.0, 0.0, 0.0, 0.0, 0.0, 0.0, 0.0, 0.0, 0.0, 0.0, 0.0, 0.0, 0.0, 0.0, 0.0, 0.0, 0.0, 0.0, 0.0, -0.0, 0.01, 0.01, -0.01, -0.01, 3.09, 0.78, 2.95, 0.75, 2.94, 0.78, 2.89, 0.56, 3.09, 0.79, 2.94, 0.78, 2.94, 0.8, 2.99, 0.46, 3.09, 0.79, 2.94, 0.78, 2.94, 0.81, 3.0, 0.48, 3.09, 0.78, 2.95, 0.75, 2.95, 0.78, 2.93, 0.55], "structure": {"cell_A": [[5.037, 0.0, 0.0], [0.0, 5.037, 0.0], [0.0, 0.0, 44.8]], "symbols": "Zn P P P P Zn Zn P P P P Zn Zn P P P P Zn Zn P P P P Zn Fe Ni Fe Ni Fe Ni Fe Ni Fe Ni Fe Ni Fe Ni Fe Ni Fe Ni Fe Ni Fe Ni Fe Ni Fe Ni Fe Ni Fe Ni Fe Ni", "substrate_atoms": 24, "positions_from_the_learned_potential_A": [[2.03, 4.4, 7.66], [3.63, 1.01, 7.26], [2.63, 2.39, 8.61], [0.03, 0.04, 8.65], [0.97, 1.59, 9.85], [4.34, 3.27, 10.0], [1.74, 0.68, 11.85], [3.43, 4.04, 12.0], [5.0, 4.94, 13.2], [2.56, 2.42, 13.23], [4.12, 1.52, 14.43], [0.77, 3.2, 14.58], [3.2, 0.77, 16.44], [1.52, 4.12, 16.59], [2.42, 2.56, 17.79], [4.94, 5.0, 17.82], [4.06, 3.42, 19.01], [0.68, 1.73, 19.16], [3.3, 4.33, 21.01], [1.6, 1.0, 21.17], [0.12, 4.98, 22.35], [2.49, 2.61, 22.39], [1.23, 3.73, 23.87], [3.89, 1.34, 23.63], [3.82, 1.27, 37.54], [2.56, 2.53, 35.79], [3.82, 1.27, 34.04], [2.56, 2.53, 32.29], [3.82, 1.27, 30.54], [2.56, 2.53, 28.78], [3.82, 1.27, 27.03], [2.56, 2.53, 25.28], [1.3, 1.27, 37.54], [0.04, 2.53, 35.79], [1.3, 1.27, 34.04], [0.04, 2.53, 32.29], [1.3, 1.27, 30.54], [0.04, 2.53, 28.78], [1.3, 1.27, 27.03], [0.04, 2.53, 25.28], [3.82, 3.79, 37.54], [2.56, 0.01, 35.79], [3.82, 3.79, 34.04], [2.56, 0.01, 32.29], [3.82, 3.79, 30.54], [2.56, 0.01, 28.78], [3.82, 3.79, 27.03], [2.56, 0.01, 25.28], [1.3, 3.79, 37.54], [0.04, 0.01, 35.79], [1.3, 3.79, 34.04], [0.04, 0.01, 32.29], [1.3, 3.79, 30.54], [0.04, 0.01, 28.78], [1.3, 3.79, 27.03], [0.04, 0.01, 25.28]], "relaxed_positions_A": [[2.03, 4.4, 7.66], [3.63, 1.01, 7.26], [2.63, 2.39, 8.61], [0.03, 0.04, 8.65], [0.97, 1.59, 9.85], [4.34, 3.27, 10.0], [1.74, 0.68, 11.85], [3.43, 4.04, 12.0], [5.0, 4.94, 13.2], [2.56, 2.42, 13.23], [4.12, 1.52, 14.43], [0.77, 3.2, 14.58], [3.2, 0.77, 16.44], [1.52, 4.12, 16.59], [2.42, 2.56, 17.79], [4.94, 5.0, 17.82], [4.04, 3.42, 19.02], [0.68, 1.74, 19.17], [3.31, 4.34, 21.03], [1.6, 1.01, 21.2], [0.13, 4.99, 22.38], [2.49, 2.62, 22.42], [1.23, 3.75, 23.89], [3.94, 1.39, 23.66], [3.82, 1.28, 37.55], [2.56, 2.54, 35.79], [3.82, 1.28, 34.04], [2.56, 2.54, 32.29], [3.82, 1.28, 30.54], [2.57, 2.54, 28.79], [3.82, 1.28, 27.03], [2.57, 2.52, 25.28], [1.3, 1.28, 37.55], [0.04, 2.54, 35.79], [1.3, 1.28, 34.04], [0.04, 2.54, 32.29], [1.3, 1.28, 30.54], [0.04, 2.54, 28.79], [1.3, 1.28, 27.02], [0.07, 2.59, 25.34], [3.82, 3.8, 37.55], [2.56, 0.02, 35.79], [3.82, 3.8, 34.04], [2.56, 0.02, 32.29], [3.82, 3.8, 30.54], [2.56, 0.03, 28.79], [3.81, 3.81, 27.02], [2.52, -0.02, 25.25], [1.3, 3.8, 37.55], [0.04, 0.02, 35.79], [1.3, 3.8, 34.04], [0.04, 0.02, 32.29], [1.3, 3.8, 30.54], [0.04, 0.03, 28.79], [1.31, 3.81, 27.08], [0.02, 0.04, 25.29]], "largest_force_eV_per_A": 0.039}, "run_times": ["structure search with the learned potential PET-MAD and D3 (56 atoms): 115 s on 16 vCPUs (AMD EPYC).", "r²SCAN+rVV10 potentials and edges of a bulk crystal in our DFT code (24 atoms): 7 s on 16 vCPUs (AMD EPYC).", "HSE06 band edges of a bulk crystal in our DFT code (24 atoms): 18 s on 60 vCPUs (AMD EPYC).", "r²SCAN+rVV10 relaxation of a slab in our DFT code, 5 runs (24 to 56 atoms): 38 to 1,039 s each on 16 vCPUs (Intel Xeon).", "r²SCAN+rVV10 single point of a slab in our DFT code, 5 runs (24 to 56 atoms): 21 to 375 s each on 16 vCPUs (Intel Xeon)."]}